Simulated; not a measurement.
{"property": "how strain changes a point defect's energies", "host": "zinc-blende AlAs", "formula": "AlAs", "defect": "Co on a site of Al", "symbol": "Co_Al", "method": "Plane-wave PAW DFT, in a supercell of 256 sites with one k-point away from Γ, Gaussian smearing of 0.01 eV and no symmetry, at 0 K and without vibrations, dispersion or spin–orbit coupling. Each charge starts from its own lowest site, structure and spin, which a search of many sites, rebonded shapes and random moves had found in r²SCAN and HSE06, without strain. HSE06 relaxed the atoms to 0.005 eV/Å without strain, and to 0.01 at each strain of the series. DD-r²SCAN and r²SCAN each moved the atoms again, without strain. Each method has its own lattice and elastic constants, and its cutoff's middle is 390 eV in HSE06, 570 eV in DD-r²SCAN and 570 eV in r²SCAN. DD-r²SCAN is a dielectric-dependent global hybrid on r²SCAN, whose 12.1% of exact exchange is the inverse of r²SCAN's optical permittivity. G₀W₀ gives only the slope of the host's gap, on r²SCAN's orbitals and lattice and among 6×6×6 k-points. Each relaxed cell was searched for lower electronic states, with an open shell's net spin held. A strained one starts from the unstrained structure and magnetic order, so another form may come lower under strain. Dipoles come from the stress less the perfect supercell's, averaged over the defect's own symmetry. Charged formation energies have Kumagai and Oba's correction, with r²SCAN's static permittivity and its slope in the strain. Their dipoles take the band edge's own slope, in place of the program's estimated offset.", "known_error": "Against measurements, and as a share of their mean size, HSE06 missed the volumes of 12 dopants in Si, Ge, GaAs and diamond by 20% on average, the pressure shifts of 16 levels in Si, Ge, GaAs and InP by 19%, and the traceless dipoles of 6 defects in Si and diamond by 26%, with every clear sign right. Most of those levels' shifts are largely the band's own. No other host was checked, and so no oxide or nitride.", "definitions": "Strain and stress are positive in tension. The conventional cell's a lies along x and its b in the plane of x and y, and tensors are listed as xx, yy, zz, yz, xz and xy. The elastic dipole is minus the formation energy's slope in the strain, with the atoms' chemical potentials fixed. The relaxation volume is that energy's slope in the pressure, where 1 Å³ is 6.24 meV/GPa. It's the crystal's change of volume at a fixed number of sites. An atom's listed neighbours are only its nearest, and may leave out bonds that are over about a tenth longer. A charged defect's values depend on where its electrons go, and have the Fermi level tied to the valence band's top unless they name the conduction band. Where a strain splits either edge, dipoles and slopes take its mean, while the series takes the highest valence state and the lowest conduction one. Under biaxial strain the crystal is a film on the named plane with a free face, and under uniaxial stress a bar along the named direction with free sides, both by linear elasticity. Planes or directions that are alike in HSE06 are listed apart where another method tells them apart. They may be alike only by chance. Otherwise that method's state has less symmetry, or a slight distortion was averaged away in HSE06, and then which of them is singled out is arbitrary. Slopes are for the printed orientation under each equivalent plane or direction. The series takes at each sign the one that lowers the energy most, as if the defect could turn. Each charge is oriented and turned by itself, so the difference of two charges' printed slopes needn't be a level's.", "notes": ["In r²SCAN the dipole of the charge 0 has other axes than in HSE06, so that state has turned or taken another distortion."], "host_crystal": {"space_group": "F-43m", "a_b_c_Å": {"HSE06": [5.683, 5.683, 5.683], "DD-r²SCAN": [5.667, 5.667, 5.667], "r²SCAN": [5.679, 5.679, 5.679]}, "volume_per_atom_Å3": {"HSE06": 22.94, "DD-r²SCAN": 22.76, "r²SCAN": 22.89}, "bulk_modulus_GPa": {"HSE06": 76, "DD-r²SCAN": 78, "r²SCAN": 76}, "elastic_constants_in_HSE06_GPa": {"C11": 116, "C12": 55, "C44": 57}, "band_gap_eV": {"HSE06": 2.09, "DD-r²SCAN": 2.34, "r²SCAN": 1.81}, "gap_under_pressure_meV_per_GPa": {"HSE06": -21.4, "DD-r²SCAN": -18.4, "r²SCAN": -19.6, "G₀W₀": -13.2}, "dipole_to_add_per_unit_charge_for_the_conduction_band_in_HSE06_eV": [-1.6, -1.6, -1.6, 0.0, 0.0, 0.0]}, "states": [{"charge": 0, "net_spin_μB": 2, "structure_in_HSE06": {"point_group_within_0.04_Å": "3m", "in_words": "One Co has 4 As at 2.42 to 2.49 Å, and lies on a site of Al, which in the perfect crystal has 4 neighbours at a mean 2.46 Å. The largest moments, in μB, are 2.41 on Co and -0.20 on As.", "nearest_atoms_Å": ["Co 0.00 0.00 0.00", "As -1.37 -1.46 -1.37", "As 1.46 1.37 -1.37", "As -1.37 1.37 1.46", "As 1.44 -1.44 1.44"]}, "Bader_charges_and_volumes_in_HSE06": "Co +0.64 e and 15.5 Å³; the perfect host's Al +2.07 e and 7.4 Å³; the perfect host's As -2.07 e and 38.5 Å³", "elastic_dipole_eV": {"r²SCAN": [0.0, 0.0, 0.0]}, "relaxation_volume_Å3": {"HSE06": -1.4, "DD-r²SCAN": -2.2, "r²SCAN": -4.7}, "slopes_of_the_formation_energy": {"meV_per_%_of_biaxial_strain": {"(0 0 1)": {"HSE06": 7, "DD-r²SCAN": 11, "r²SCAN": -38}, "(0 1 0), (1 0 0)": {"HSE06": 7, "DD-r²SCAN": 11, "r²SCAN": 54}}, "meV_per_%_of_strain_under_uniaxial_stress": {"[1 1 0]": {"HSE06": -18, "DD-r²SCAN": -16, "r²SCAN": -19}, "[1 -1 0]": {"HSE06": 25, "DD-r²SCAN": 27, "r²SCAN": -19}, "[1 0 -1], [0 1 1]": {"HSE06": -18, "DD-r²SCAN": -16, "r²SCAN": 27}, "[0 1 -1], [1 0 1]": {"HSE06": 25, "DD-r²SCAN": 27, "r²SCAN": 27}}}}, {"charge": -1, "net_spin_μB": 3, "structure_in_HSE06": {"point_group_within_0.04_Å": "-43m", "in_words": "One Co has 4 As at 2.44 Å, and lies on a site of Al, which in the perfect crystal has 4 neighbours at a mean 2.46 Å. The largest moments, in μB, are 2.55 on Co.", "nearest_atoms_Å": ["Co 0.00 0.00 0.00", "As -1.41 -1.41 -1.41", "As 1.41 1.41 -1.41", "As 1.41 -1.41 1.41", "As -1.41 1.41 1.41"]}, "Bader_charges_and_volumes_in_HSE06": "Co +0.69 e and 15.3 Å³", "elastic_dipole_eV": {"HSE06": [-0.1, -0.1, -0.1, 0.0, 0.0, 0.0], "DD-r²SCAN": [-0.4, -0.4, -0.4, 0.0, 0.0, 0.0], "r²SCAN": [0.0, 0.0, 0.0]}, "relaxation_volume_Å3": {"HSE06": -0.2, "DD-r²SCAN": -0.7, "r²SCAN": -2.4}, "relaxation_volume_with_the_Fermi_level_at_the_conduction_band_Å3": {"HSE06": 3.2, "DD-r²SCAN": 2.2, "r²SCAN": 0.7}, "slopes_of_the_formation_energy": {"meV_per_%_of_biaxial_strain": {"(0 0 1), (0 1 0), (1 0 0)": {"HSE06": 1, "DD-r²SCAN": 4, "r²SCAN": 12}}, "meV_per_%_of_strain_under_uniaxial_stress": {"[1 1 0], [1 -1 0], [1 0 -1], [0 1 1], [0 1 -1], [1 0 1]": {"HSE06": 1, "DD-r²SCAN": 2, "r²SCAN": 6}}}}], "levels": [{"transition": "(0/-1)", "above_the_valence_band_eV": {"HSE06": 0.26, "DD-r²SCAN": 0.38, "r²SCAN": 0.3}, "growth_of_its_distance_from_the_valence_band_meV_per_GPa": {"HSE06": 8, "DD-r²SCAN": 9, "r²SCAN": 14}, "growth_of_its_distance_from_the_conduction_band_meV_per_GPa": {"HSE06": -29, "DD-r²SCAN": -28, "r²SCAN": -34}}], "agreement_of_the_methods": "Each of the defect's volumes and slopes has 3 methods. Of the 12 that aren't close to zero, they differ on the sign of 3 (the biaxial slope for the charge 0 on (0 0 1), the uniaxial slope for the charge 0 on [1 -1 0] and the uniaxial slope for the charge 0 on [1 0 -1]), and their range is a median 82% of the largest size. They agree on the order of the charges' volumes. With r²SCAN in a supercell of 512 sites with its own shape and k-point, the relaxation volume of the charge 0 is -4.5 Å³ against -4.7, which differs by 1% of the host's volume per atom. Its dipole's components change by up to 1.5 eV and its principal values by 0.5, of at most 5.4, so its shape and the slopes that follow from it aren't settled. With r²SCAN in a supercell of 512 sites with its own shape and k-point, the relaxation volume of the charge -1 is -2.4 Å³ against -2.4, which differs by 0% of the host's volume per atom. Its dipole's components change by up to 0.0 eV and its principal values by 0.0, of at most 1.1.", "series_in_HSE06": {"hydrostatic_pressure": {"volume_change_%": [-1.5, 0.0, 1.5], "pressure_GPa": [1.17, 0.0, -1.1], "band_gap_eV": [2.066, 2.091, 2.114], "charge_0": {"change_in_formation_energy_meV": [-11, 0, 9], "mean_distance_from_Co_to_its_4_nearest_As_Å": [2.424, 2.44, 2.456]}, "charge_-1": {"change_in_formation_energy_meV": [-2, 0, 0], "mean_distance_from_Co_to_its_4_nearest_As_Å": [2.429, 2.444, 2.459]}, "(0/-1)_above_the_valence_band_eV": [0.264, 0.255, 0.246]}, "biaxial_strain_on_(0 0 1)_unless_another_is_named": {"strain_%": [-2.0, -1.0, 0.0, 1.0, 2.0], "stress_GPa": [-2.53, -1.23, 0.0, 1.15, 2.24], "volume_change_per_unit_strain": 1.05, "band_gap_eV": [1.918, 2.006, 2.091, 1.98, 1.877], "rise_of_the_valence_top_beyond_its_mean_slope_meV": [76, 36, 0, 65, 129], "what_spin–orbit_coupling_would_add_to_that_rise_meV": [1, 0, 0, -27, -43], "charge_0": {"change_in_formation_energy_meV": [-101, -43, 0, -35, -86], "mean_distance_from_Co_to_its_4_nearest_As_Å": [2.415, 2.426, 2.44, 2.445, 2.455]}, "charge_-1": {"change_in_formation_energy_meV": [-85, -38, 0, -66, -132], "mean_distance_from_Co_to_its_4_nearest_As_Å": [2.424, 2.434, 2.444, 2.454, 2.465]}, "(0/-1)_above_the_valence_band_eV": [0.271, 0.26, 0.255, 0.224, 0.209]}, "uniaxial_stress_along_[1 1 0]_unless_another_is_named": {"strain_%": [-1.0, 0.0, 1.0], "stress_GPa": [-1.19, 0.0, 1.14], "volume_change_per_unit_strain": 0.51, "band_gap_eV": [2.005, 2.091, 2.03], "rise_of_the_valence_top_beyond_its_mean_slope_meV": [62, 0, 31], "what_spin–orbit_coupling_would_add_to_that_rise_meV": [-25, 0, -3], "charge_0": {"direction": ["[1 -1 0]", null, "[1 1 0]"], "change_in_formation_energy_meV": [-54, 0, -19], "mean_distance_from_Co_to_its_4_nearest_As_Å": [2.431, 2.44, 2.445]}, "charge_-1": {"change_in_formation_energy_meV": [-63, 0, -32], "mean_distance_from_Co_to_its_4_nearest_As_Å": [2.439, 2.444, 2.449]}, "(0/-1)_above_the_valence_band_eV": [0.247, 0.255, 0.242]}}, "run_times": ["HSE06 relaxation and search for lower states of the perfect supercell, in the DFT code (256 atoms): 62 s on one H200.", "HSE06 relaxation and search for lower states, in the DFT code, 2 runs (256 atoms): 87 to 104 s each on one H200.", "HSE06 relaxations and searches for lower states under strain of the perfect supercell, in the DFT code, 3 runs (256 atoms): 112 to 215 s each on one H200.", "HSE06 relaxations and searches for lower states under strain of the perfect supercell, in the DFT code (256 atoms): 128 s on one H100.", "HSE06 relaxations and searches for lower states under strain, in the DFT code, 2 runs (256 atoms): 493 to 747 s each on one H200.", "HSE06 relaxation and search for lower states, in the DFT code (256 atoms): 4,211 s on 32 vCPUs (Intel Xeon).", "DD-r²SCAN relaxation and search for lower states of the perfect supercell, in the DFT code (256 atoms): 118 s on one H200.", "DD-r²SCAN relaxation and search for lower states, in the DFT code, 2 runs (256 atoms): 152 to 192 s each on one H100.", "r²SCAN relaxation and search for lower states of the perfect supercell, in the DFT code, 2 runs (256 to 512 atoms): 209 to 812 s each on 32 vCPUs (AMD EPYC).", "r²SCAN relaxation and search for lower states, in the DFT code, 4 runs (256 to 512 atoms): 761 to 2,658 s each on 32 vCPUs (AMD EPYC, Intel Xeon).", "r²SCAN relaxation and search for lower states of the perfect supercell, in the DFT code, in which at least one calculation stopped for want of memory (512 atoms): 787 s on 32 vCPUs (AMD EPYC 9755).", "r²SCAN relaxation and search for lower states, in the DFT code, in which at least one calculation stopped for want of memory, 2 runs: 913 to 1,112 s each on 32 vCPUs (AMD EPYC 9755, Intel Xeon)."]}